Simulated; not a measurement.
{"series": "Single impacts of H at 25 eV on amorphous Si₃N₄, along the normal, aimed at point 1 of an evenly scattered sequence", "what_changes": "the surface's ending or coverage, and with it the atoms at the aim", "about": "These values are gathered from the members' own records, and the series may have further members that aren't given here. A pair of members is compared in the methods that have both. The methods disagree on it if two put it in opposite orders, each by more than any stated margin, and it's otherwise too close to tell if one is within that margin. Signs are counted likewise. A percentage is null where the mean size is within the margin. Agreement between methods doesn't show that they're right.", "quantities": [{"quantity": "the greatest kinetic energy of any of the slab's atoms, in eV", "methods_and_checks": ["Each value is from one trajectory of a neutral atom into a slab at rest, by Born–Oppenheimer dynamics in VASP in the functional that is named. It hasn't been checked against measurements."], "members": [{"member": "a rearranged form of amorphous Si₃N₄ with F and NH", "note": "Its own record lists a doubt.", "r²SCAN": 1.2}, {"member": "a rearranged form of amorphous Si₃N₄ with NH₂ and NH", "note": "Its own record lists a doubt.", "r²SCAN": 1.75}]}, {"quantity": "the potential energy at the step with the greatest force on the projectile, in eV", "methods_and_checks": ["Single points in VASP on structures from one r²SCAN trajectory for each member, counted from the slab at rest and the projectile far away. All the methods share those structures, and what an impact leaves is partly chance, so their agreement doesn't make a jump between members a trend. No such energy has been checked against a measurement."], "members": [{"member": "a rearranged form of amorphous Si₃N₄ with F and NH", "note": "Its own record lists a doubt.", "r²SCAN": 15.58, "r²SCAN+rVV10": 15.56, "PBEsol": 15.38, "RPBE": 15.76}, {"member": "a rearranged form of amorphous Si₃N₄ with NH₂ and NH", "note": "Its own record lists a doubt.", "r²SCAN": 18.14, "r²SCAN+rVV10": 18.12, "PBEsol": 17.98, "RPBE": 18.35}], "agreement": {"margin": 0.2, "all methods": {"on_each_member's_sign": {"agree": 2, "disagree": 0}, "on_each_pair's_order": {"agree": 1, "disagree": 0}}, "r²SCAN+rVV10 against r²SCAN": {"on_each_member's_sign": {"agree": 2, "disagree": 0}, "on_each_pair's_order": {"agree": 1, "disagree": 0}, "mean_difference": -0.02, "mean_absolute_difference_as_percent_of_the_mean_size": 0.1, "mean_absolute_difference_in_changes_between_members_as_percent_of_their_mean_size": 0.0}, "PBEsol against r²SCAN": {"on_each_member's_sign": {"agree": 2, "disagree": 0}, "on_each_pair's_order": {"agree": 1, "disagree": 0}, "mean_difference": -0.18, "mean_absolute_difference_as_percent_of_the_mean_size": 1.1, "mean_absolute_difference_in_changes_between_members_as_percent_of_their_mean_size": 1.6}, "RPBE against r²SCAN": {"on_each_member's_sign": {"agree": 2, "disagree": 0}, "on_each_pair's_order": {"agree": 1, "disagree": 0}, "mean_difference": 0.195, "mean_absolute_difference_as_percent_of_the_mean_size": 1.2, "mean_absolute_difference_in_changes_between_members_as_percent_of_their_mean_size": 1.2}}}]}